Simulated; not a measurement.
{"material": "P6₃/mmc Nb₂GaC(0001) on Fd-3m Ge(111)", "family": "metals on semiconductors and insulators", "design": {"substrate": "Ge", "film": "Nb2GaC", "fit": 1}, "method": "One abrupt interface between two stoichiometric slabs in vacuum, at 0 K, with the film strained to the substrate. Indices are on the axes of each space group's standard setting. Each crystal was relaxed beforehand in r²SCAN+rVV10 in VASP. The learned potential PET-MAD ranked its faces and endings, and with D3 chose the arrangement, and but for magnetic metals and some other magnets set the film's thinning and inner displacements and each slab's far face, which DFT holds as they are. r²SCAN+rVV10 in our DFT code (PAW, 480 eV, dipole correction) relaxed up to 6 Å on each side of the interface, and the same atoms of each slab alone, for up to three pairs of endings. The values are those of the pair with the highest work of separation less the cost of its two cuts, which is the potential's less what the bare slabs gain in DFT. Band edges are those of the unstrained bulk crystals in HSE06, plus any spin–orbit shift from r²SCAN in VASP, lined up by the atoms' potentials in each slab's middle, and followed to the interface along any field there.", "check_against_measurements": {"summary": "The barriers were compared with published measurements on 249 pairs, whatever face was measured and with a pair's two barriers related by its measured gap, and were 0.45 eV off for electrons and 0.53 for holes (root mean square), with the largest misses on wide gaps. Their differences between two substrates under one metal beat predicting none, though for electrons only narrowly without the gaps of over 5 eV, but those between two metals on one substrate didn't: they were 0.44 eV off against 0.38, though 70% of those measured at 0.2 eV or more had the right sign. The works were compared with those of 62 pairs, mostly from liquid drops on ceramics or glass and then raised by 28% (the median by which the solid metals' calculated surface energies exceed their liquids' measured surface tensions), and were 0.76 J/m² too high on average, most of all on nitrides, SiC and diamond, and their differences were worse than predicting none (1.04 against 0.54 J/m²). The dipole is unchecked. Where two metals' barriers were calculated to differ by 0.65 eV or more, the measured difference was typically a third of that, so a ranking of metals is the calculation's, and may not hold in real contacts. The 25 electron barriers that were calculated at 0.6 eV or less, with 1.5 eV or more for holes, were 0.5 eV too low on average. About a fifth of the library was added after this comparison: most of its magnets, ordered alloys and semimetals, every crystal of over 24 atoms, and those with Pr, Nd or a noble gas. Eleven electron barriers with those metals, seven of them Cr's, were then 0.77 eV off, or 0.43 without Cr on BN, which was 2.2 eV too low. Three more were stopped unfinished.", "properties": {"electron barrier": {"bar": "missed, with an error in a change of substrate of 0.63 eV, against a bar of 0.40 and 1.31 for predicting no change", "least_change_taken_as_resolved": "0.65 eV"}, "hole barrier": {"bar": "missed, with an error in a change of substrate of 0.80 eV, against a bar of 0.40 and 1.71 for predicting no change", "least_change_taken_as_resolved": "0.8 eV"}}, "failed": {"a barrier's change between two metals on one substrate": "an error of 0.44 eV, against a bar of 0.40 and 0.38 for predicting no change", "work of separation": "an error in a change of 1.04 J/m², against a bar of 0.45 and 0.54 for predicting no change"}}, "known_limit": "Against measurements of liquid metals on crystals with a gap, this method's works of separation did worse than predicting no change. They are those of ideal, clean faces, and can be many times the measured ones, above all on diamond, SiC and nitrides. Our DFT code often warns that a k-mesh, which is shifted off Γ, lacks the crystal's symmetry. For 107 bulk crystals with that warning, the HSE06 gaps were within 0.1 eV of VASP's. Its effect on the slabs is untested.", "warnings": ["Nothing tests how far the two crystals would react in time, or whether this interface could be grown. Other faces, endings or oxygen contents can give very different values."], "caution": "Some of these results are doubtful; see the notes after them.", "substrate": {"formula": "Ge", "space_group": "Fd-3m", "lattice_lengths_A": [5.658, 5.658, 5.658], "face": "(111)", "cells_in_the_ending": 1, "outer_planes_before_relaxing": "Ge, Ge at 0.8 Å", "hse06_gap_eV": 0.67, "r2scan_rvv10_gap_without_spin_orbit_coupling_eV": 0.44, "spin_orbit_coupling_included": true, "bare_ionisation_energy_eV": 4.84, "bare_electron_affinity_eV": 4.17}, "film": {"formula": "Nb2GaC", "space_group": "P6_3/mmc", "lattice_lengths_A": [3.126, 3.126, 13.54], "face": "(0001)", "cells_in_the_ending": 1, "outer_planes_before_relaxing": "Nb, C at 1.2 Å, Nb at 2.5 Å", "on_the_relaxed_bare_face": "each element's outermost atom lies at a depth of 0.0 Å for Nb, 1.2 Å for C and 4.7 Å for Ga", "note": "The lattice lengths are the unstrained crystal's, and the bare levels the strained film's.", "bare_work_function_eV": 4.89}, "fit": "7 cells of Nb₂GaC(0001) on 4 of Ge(111), with [41-50] along [10-1], in 55.4 Å² and 116 atoms; the film is strained by −3.3% and −3.3% in the plane and +2.8% along its normal", "values": {"electron_barrier_eV": 0.51, "hole_barrier_eV": 0.16, "work_of_separation_J_per_m2": 3.2, "shortest_distance_across_A": 2.61, "interface_dipole_eV": 0.21}, "standard_errors": {}, "definitions": {"electron_barrier_eV": "The substrate's conduction edge less the Fermi level.", "hole_barrier_eV": "The Fermi level less the substrate's valence edge.", "work_of_separation_J_per_m2": "The energy to part the interface into two relaxed slabs, with the film still strained.", "shortest_distance_across_A": "The shortest distance between an atom of the substrate and one of the film.", "interface_dipole_eV": "How far joining raises the film's levels against the substrate's, from where a common vacuum level puts them."}, "search": ["the learned potential PET-MAD, with D3's dispersion, relaxed 32 placings of 2 pairs of endings, and has a work of separation of 3.46 J/m² for this one", "Ge ends, before relaxing and in one cell of its face, in Ge, Ge at 0.8 Å", "Nb₂GaC ends, before relaxing and in one cell of its face, in Nb, C at 1.2 Å, Nb at 2.5 Å", "the far face of Ge, away from the interface, is capped with hydrogen, which the count of atoms includes"], "other_endings": [], "bonding": "shortest distance across 2.61 Å (Nb–Ge, the film's atom first); contacts within 1.17 times their covalent radii and 0.7 Å of both atoms' shortest: Nb–Ge 27.1 per nm² at 2.61–3.27 Å", "structure": {"cell_A": [[8.002, 0.0, 0.0], [-4.001, 6.93, 0.0], [0.0, 0.0, 50.4]], "symbols": "Ge Ge Ge Ge Ge Ge Ge Ge Ge Ge Ge Ge Ge Ge H Ge Ge Ge Ge Ge Ge Ge Ge Ge Ge Ge Ge Ge Ge H Ge Ge Ge Ge Ge Ge Ge Ge Ge Ge Ge Ge Ge Ge H Ge Ge Ge Ge Ge Ge Ge Ge Ge Ge Ge Ge Ge Ge H Ga Nb C Nb Ga Nb C Nb Ga Nb C Nb Ga Nb C Nb Ga Nb C Nb Ga Nb C Nb Ga Nb C Nb Ga Nb C Nb Ga Nb C Nb Ga Nb C Nb Ga Nb C Nb Ga Nb C Nb Ga Nb C Nb Ga Nb C Nb", "substrate_atoms": 60, "positions_from_the_learned_potential_A": [[2.01, 1.16, 8.76], [0.01, 2.31, 9.54], [0.01, 2.31, 11.98], [0.01, 0.0, 12.81], [0.0, 0.0, 15.26], [2.0, 1.15, 16.07], [2.0, 1.15, 18.52], [0.0, 2.31, 19.34], [0.0, 2.31, 21.79], [0.0, 0.0, 22.6], [0.01, 0.04, 25.06], [2.01, 1.17, 25.94], [2.03, 1.2, 28.44], [-0.01, 2.31, 29.26], [2.01, 1.16, 7.22], [0.01, 4.62, 8.76], [-1.99, 5.78, 9.54], [-1.99, 5.78, 11.98], [-1.99, 3.47, 12.81], [-2.0, 3.46, 15.26], [-0.0, 4.62, 16.07], [-0.0, 4.62, 18.52], [-2.0, 5.77, 19.34], [-2.0, 5.77, 21.79], [-2.0, 3.46, 22.6], [6.01, 3.43, 25.06], [-0.03, 4.62, 25.92], [-0.08, 4.62, 28.41], [-2.17, 5.81, 29.22], [0.01, 4.62, 7.22], [6.01, 1.16, 8.76], [4.01, 2.31, 9.54], [4.01, 2.31, 11.98], [4.01, 0.0, 12.81], [4.0, 0.0, 15.26], [6.0, 1.15, 16.07], [6.0, 1.15, 18.52], [4.0, 2.31, 19.34], [4.0, 2.31, 21.79], [4.0, 0.0, 22.6], [3.99, 0.0, 25.07], [6.0, 1.13, 25.92], [6.02, 1.1, 28.42], [4.11, 2.43, 29.22], [6.01, 1.16, 7.22], [4.01, 4.62, 8.76], [2.01, 5.78, 9.54], [2.01, 5.78, 11.98], [2.01, 3.47, 12.81], [2.0, 3.46, 15.26], [4.0, 4.62, 16.07], [4.0, 4.62, 18.52], [2.0, 5.77, 19.34], [2.0, 5.77, 21.79], [2.0, 3.46, 22.6], [1.96, 3.46, 25.06], [3.99, 4.62, 25.76], [3.98, 4.63, 28.18], [2.02, 5.62, 29.22], [4.01, 4.62, 7.22], [-2.3, 4.3, 43.18], [3.99, 4.63, 40.99], [-2.87, 5.95, 39.74], [-2.3, 4.3, 38.45], [3.99, 4.63, 36.25], [-2.31, 4.29, 34.03], [-2.88, 5.93, 32.74], [3.99, 4.63, 31.37], [2.85, 3.31, 43.18], [1.13, 3.64, 40.99], [2.27, 4.96, 39.74], [2.84, 3.31, 38.45], [1.13, 3.64, 36.25], [2.84, 3.32, 34.03], [2.29, 4.96, 32.74], [1.11, 3.66, 31.47], [5.13, 1.33, 43.18], [3.41, 1.66, 40.99], [4.56, 2.98, 39.74], [5.13, 1.33, 38.45], [3.41, 1.66, 36.25], [5.14, 1.34, 34.06], [4.54, 2.99, 32.74], [3.4, 1.65, 31.57], [-0.01, 2.32, 43.18], [6.27, 2.65, 40.99], [-0.59, 3.97, 39.74], [-0.02, 2.32, 38.45], [6.27, 2.65, 36.25], [-0.02, 2.32, 34.05], [-0.58, 3.94, 32.75], [6.26, 2.62, 31.47], [2.28, 0.34, 43.18], [0.56, 0.67, 40.99], [1.7, 1.99, 39.74], [2.27, 0.34, 38.45], [0.56, 0.67, 36.25], [2.26, 0.34, 34.06], [1.67, 2.0, 32.75], [0.58, 0.68, 31.47], [0.56, 5.29, 43.18], [-1.16, 5.62, 40.99], [3.99, 0.01, 39.74], [0.56, 5.29, 38.45], [-1.16, 5.62, 36.25], [0.56, 5.28, 34.06], [3.98, 0.01, 32.82], [-1.15, 5.62, 31.58], [3.42, 6.28, 43.18], [1.7, 6.61, 40.99], [6.84, 1.0, 39.74], [3.41, 6.28, 38.45], [1.7, 6.61, 36.25], [3.43, 6.28, 34.03], [6.87, 1.02, 32.75], [1.69, 6.62, 31.57]], "relaxed_positions_A": [[2.01, 1.16, 8.76], [0.01, 2.31, 9.54], [0.01, 2.31, 11.98], [0.01, 0.0, 12.81], [0.0, 0.0, 15.26], [2.0, 1.15, 16.07], [2.0, 1.15, 18.52], [0.0, 2.31, 19.34], [0.0, 2.31, 21.79], [0.0, 0.0, 22.6], [0.01, 0.05, 25.06], [2.02, 1.2, 25.92], [2.02, 1.26, 28.43], [-0.01, 2.4, 29.27], [2.01, 1.16, 7.22], [0.01, 4.62, 8.76], [-1.99, 5.78, 9.54], [-1.99, 5.78, 11.98], [-1.99, 3.47, 12.81], [-2.0, 3.46, 15.26], [0.0, 4.62, 16.07], [0.0, 4.62, 18.52], [-2.0, 5.77, 19.34], [-2.0, 5.77, 21.79], [-2.0, 3.46, 22.6], [6.01, 3.41, 25.07], [-0.07, 4.66, 25.86], [-0.16, 4.66, 28.34], [-2.27, 5.89, 29.2], [0.01, 4.62, 7.22], [6.01, 1.16, 8.76], [4.01, 2.31, 9.54], [4.01, 2.31, 11.98], [4.01, 0.0, 12.81], [4.0, 0.0, 15.26], [6.0, 1.15, 16.07], [6.0, 1.15, 18.52], [4.0, 2.31, 19.34], [4.0, 2.31, 21.79], [4.0, 0.0, 22.6], [4.0, 0.03, 25.07], [6.01, 1.11, 26.01], [6.02, 1.08, 28.6], [4.14, 2.51, 29.19], [6.01, 1.16, 7.22], [4.01, 4.62, 8.76], [2.01, 5.78, 9.54], [2.01, 5.78, 11.98], [2.01, 3.47, 12.81], [2.0, 3.46, 15.26], [4.0, 4.62, 16.07], [4.0, 4.62, 18.52], [2.0, 5.77, 19.34], [2.0, 5.77, 21.79], [2.0, 3.46, 22.6], [1.95, 3.49, 25.06], [4.0, 4.64, 25.7], [3.96, 4.66, 28.1], [1.96, 5.48, 29.2], [4.01, 4.62, 7.22], [-2.29, 4.29, 43.17], [3.99, 4.61, 40.98], [-2.87, 5.93, 39.73], [-2.3, 4.28, 38.44], [3.99, 4.61, 36.24], [-2.29, 4.28, 34.0], [-2.87, 5.92, 32.72], [3.98, 4.62, 31.33], [2.86, 3.3, 43.17], [1.14, 3.62, 40.98], [2.28, 4.94, 39.73], [2.85, 3.29, 38.44], [1.13, 3.62, 36.24], [2.86, 3.3, 34.0], [2.3, 4.96, 32.72], [1.1, 3.65, 31.52], [5.14, 1.32, 43.17], [3.42, 1.64, 40.98], [4.56, 2.96, 39.73], [5.13, 1.31, 38.44], [3.42, 1.64, 36.24], [5.14, 1.33, 34.03], [4.54, 2.98, 32.72], [3.39, 1.64, 31.55], [-0.0, 2.31, 43.17], [6.28, 2.63, 40.98], [-0.58, 3.95, 39.73], [-0.01, 2.3, 38.44], [6.28, 2.63, 36.24], [-0.0, 2.3, 34.04], [-0.59, 3.94, 32.75], [6.25, 2.59, 31.49], [2.28, 0.33, 43.17], [0.56, 0.65, 40.98], [1.71, 1.97, 39.73], [2.28, 0.32, 38.44], [0.56, 0.65, 36.24], [2.27, 0.32, 34.03], [1.68, 1.99, 32.75], [0.58, 0.66, 31.5], [0.57, 5.28, 43.17], [-1.15, 5.6, 40.98], [3.99, -0.01, 39.73], [0.56, 5.27, 38.44], [-1.15, 5.6, 36.24], [0.59, 5.27, 34.02], [4.0, -0.0, 32.79], [-1.14, 5.6, 31.56], [3.43, 6.27, 43.17], [1.71, 6.59, 40.98], [6.85, 0.98, 39.73], [3.42, 6.26, 38.44], [1.71, 6.59, 36.24], [3.44, 6.26, 34.01], [6.87, 0.99, 32.75], [1.69, 6.64, 31.53]], "largest_force_eV_per_A": 0.076}, "notes_on_the_results": {"warnings": ["Alone, the slab of Ge has states deep in its gap, as a face that isn't fully reconstructed does. Its bare levels, the dipole and the work may therefore be far from a real surface's, and so may the line-up where the crystals hardly bond."]}, "run_times": ["structure search with the learned potential PET-MAD and D3 (116 atoms): 158 s on 16 vCPUs (AMD EPYC).", "r²SCAN+rVV10 potentials and edges of a bulk crystal in our DFT code (2 atoms): 3 s on 16 vCPUs (AMD EPYC).", "HSE06 band edges of a bulk crystal in our DFT code (2 atoms): 4 s on 16 vCPUs (AMD EPYC).", "r²SCAN+rVV10 relaxation of a slab in our DFT code, 3 runs (56 to 116 atoms): 75 to 282 s each on 16 vCPUs (Intel Xeon).", "r²SCAN+rVV10 single point of a slab in our DFT code (116 atoms): 223 s on 60 vCPUs (AMD EPYC).", "r²SCAN+rVV10 single point of a slab in our DFT code, 2 runs (56 to 60 atoms): 80 to 118 s each on 16 vCPUs (Intel Xeon)."]}